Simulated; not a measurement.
{"material": "P4/nmm WO₃(001) on F-43m SiGe(110)", "family": "junctions of semiconductors and insulators", "design": {"substrate": "SiGe", "film": "WO3", "fit": 1}, "method": "One abrupt interface between two stoichiometric slabs in vacuum, at 0 K, with the film strained to the substrate. Indices are on the axes of each space group's standard setting. Each crystal was relaxed beforehand in r²SCAN+rVV10 in VASP. The learned potential PET-MAD ranked its faces and endings, and with D3 chose the arrangement, and but for magnetic metals and some other magnets set the film's thinning and inner displacements and each slab's far face, which DFT holds as they are. r²SCAN+rVV10 in our DFT code (PAW, 480 eV, dipole correction) relaxed up to 6 Å on each side of the interface, and the same atoms of each slab alone, for up to three pairs of endings. The values are those of the pair with the highest work of separation less the cost of its two cuts, which is the potential's less what the bare slabs gain in DFT. Band edges are those of the unstrained bulk crystals in HSE06, plus any spin–orbit shift from r²SCAN in VASP, lined up by the atoms' potentials in each slab's middle, and followed to the interface along any field there.", "check_against_measurements": {"summary": "The valence offsets were compared with published measurements on 103 pairs, whatever face was measured, and the conduction offsets on 40, many of them derived from measured gaps. They were 0.91 and 0.93 eV off (root mean square). Half of the valence offsets were within 0.38 eV, but 19 missed by over 1 eV, and the worst by 3.9 eV. Sorted afterwards, those with a face that is said to be made neutral by a partly filled plane, or with a warning of a field, did no better than predicting no change, and those with a gap of over 6 eV were about 1.2 eV off. The work and the dipole are unchecked. About a fifth of the library was added after this comparison: most of its magnets, ordered alloys and semimetals, every crystal of over 24 atoms, and those with Pr, Nd or a noble gas.", "properties": {"valence offset": {"bar": "missed, with a mean error in a change of 0.92 eV, against a bar of 0.35 and 1.76 for predicting no change", "least_change_taken_as_resolved": "0.95 eV"}, "conduction offset": {"bar": "missed, with a mean error in a change of 0.70 eV, against a bar of 0.35 and 1.42 for predicting no change", "least_change_taken_as_resolved": "0.95 eV"}}}, "known_limit": "Our DFT code often warns that a k-mesh, which is shifted off Γ, lacks the crystal's symmetry. For 107 bulk crystals with that warning, the HSE06 gaps were within 0.1 eV of VASP's. Its effect on the slabs is untested.", "warnings": ["Nothing tests how far the two crystals would react in time, or whether this interface could be grown. Other faces, endings or oxygen contents can give very different values."], "caution": "Some of these results are doubtful; see the notes after them.", "substrate": {"formula": "SiGe", "space_group": "F-43m", "lattice_lengths_A": [5.53, 5.53, 5.53], "face": "(110)", "cells_in_the_ending": 1, "outer_planes_before_relaxing": "SiGe, SiGe at 2.0 Å", "on_the_relaxed_bare_face": "each element's outermost atom lies at a depth of 0.0 Å for Ge and 0.8 Å for Si", "hse06_gap_eV": 1.01, "r2scan_rvv10_gap_without_spin_orbit_coupling_eV": 0.72, "spin_orbit_coupling_included": true, "bare_ionisation_energy_eV": 5.16, "bare_electron_affinity_eV": 4.15}, "film": {"formula": "WO3", "space_group": "P4/nmm", "lattice_lengths_A": [5.302, 5.302, 3.92], "face": "(001)", "cells_in_the_ending": 1, "outer_planes_before_relaxing": "O, WO₄ at 2.0 Å, W at 2.3 Å (the cut goes through a plane of O₂, and leaves it partly filled, with O)", "on_the_relaxed_bare_face": "each element's outermost atom lies at a depth of 0.0 Å for O and 1.7 Å for W", "note": "The lattice lengths are the unstrained crystal's, and the bare levels the strained film's.", "hse06_gap_eV": 1.66, "r2scan_rvv10_gap_without_spin_orbit_coupling_eV": 0.94, "spin_orbit_coupling_included": true, "bare_ionisation_energy_eV": 8.49, "bare_electron_affinity_eV": 6.83}, "fit": "3 cells of WO₃(001) on 4 of SiGe(110), with [110] along [1-10], in 86.5 Å² and 248 atoms; the film is strained by +4.3% and −1.7% in the plane and −2.2% along its normal", "values": {"valence_offset_eV": -2.27, "conduction_offset_eV": -1.61, "work_of_separation_J_per_m2": 1.05, "shortest_distance_across_A": 1.63, "interface_dipole_eV": 1.06, "alignment": "a broken gap (type III), with the lower conduction edge in WO₃ and the higher valence edge in SiGe"}, "standard_errors": {"valence_offset_eV": 0.2, "conduction_offset_eV": 0.2, "interface_dipole_eV": 0.2}, "definitions": {"valence_offset_eV": "The film's valence edge less the substrate's.", "conduction_offset_eV": "The film's conduction edge less the substrate's.", "work_of_separation_J_per_m2": "The energy to part the interface into two relaxed slabs, with the film still strained.", "shortest_distance_across_A": "The shortest distance between an atom of the substrate and one of the film.", "interface_dipole_eV": "How far joining raises the film's levels against the substrate's, from where a common vacuum level puts them.", "standard_errors": "Rough allowances for tied endings, a field in a slab, charge in r²SCAN's bands or a semimetal's gap on the k-mesh. They aren't statistical, and leave out the method's own error."}, "search": ["the learned potential PET-MAD, with D3's dispersion, relaxed 32 placings, and has a work of separation of 1.12 J/m² for this one", "SiGe ends, before relaxing and in one cell of its face, in SiGe, SiGe at 2.0 Å", "WO₃ ends, before relaxing and in one cell of its face, in O, WO₄ at 2.0 Å, W at 2.3 Å (the cut goes through a plane of O₂, and leaves it partly filled, with O)", "the far face of SiGe, away from the interface, is capped with hydrogen, which the count of atoms includes"], "other_endings": [], "bonding": "shortest distance across 1.63 Å (O–Si, the film's atom first); contacts within 1.17 times their covalent radii and 0.7 Å of both atoms' shortest: O–Si 2.3 per nm² at 1.63–1.64 Å, O–Ge 1.2 per nm² at 1.86 Å, W–Si 1.2 per nm² at 2.93 Å", "structure": {"cell_A": [[-7.821, 0.0, 0.0], [-3.911, -11.061, 0.0], [0.0, 0.0, 60.48]], "symbols": "Ge Si Ge Si Ge Si Ge Si Ge Si Ge Si Ge Si Ge Si Ge Si Ge Si Ge Si Ge Si H H Ge Si Ge Si Ge Si Ge Si Ge Si Ge Si Ge Si Ge Si Ge Si Ge Si Ge Si Ge Si H H Ge Si Ge Si Ge Si Ge Si Ge Si Ge Si Ge Si Ge Si Ge Si Ge Si Ge Si Ge Si H H Ge Si Ge Si Ge Si Ge Si Ge Si Ge Si Ge Si Ge Si Ge Si Ge Si Ge Si Ge Si H H O W O O O O W O O W O O O O W O O W O O O O W O O W O O O O W O O W O O O O W O O W O O O O W O O W O O O O W O O W O O O O W O O W O O O O W O O W O O O O W O O W O O O O W O O W O O O O W O O W O O O O W O O W O O O O W O O W O O O O W O O W O O O O W O O W O O O O W O O W O O O O W O", "substrate_atoms": 104, "positions_from_the_learned_potential_A": [[-5.86, -2.78, 7.9], [-3.9, -4.13, 7.88], [-7.81, -5.53, 9.82], [-5.86, -1.38, 9.82], [-5.86, -2.76, 11.77], [-7.82, -4.15, 11.77], [-7.82, -5.53, 13.73], [-5.87, -1.38, 13.73], [-5.87, -2.77, 15.68], [-7.82, -4.15, 15.68], [-7.82, -0.0, 17.64], [-5.87, -1.38, 17.64], [-5.87, -2.77, 19.59], [-7.82, -4.15, 19.59], [-7.82, -5.53, 21.55], [-5.87, -1.38, 21.55], [-5.87, -2.77, 23.5], [-7.82, -4.15, 23.5], [-7.81, -5.47, 25.49], [-5.86, -1.48, 25.54], [-5.88, -2.74, 27.66], [-7.79, -4.23, 27.58], [-7.56, -5.86, 29.4], [-5.96, -1.3, 29.74], [-5.86, -1.89, 6.65], [-3.9, -5.01, 6.68], [-1.95, -2.78, 7.9], [-7.81, -4.13, 7.88], [-3.9, -5.53, 9.82], [-1.95, -1.38, 9.82], [-1.95, -2.76, 11.77], [-3.91, -4.15, 11.77], [-3.91, -5.53, 13.73], [-1.96, -1.38, 13.73], [-1.96, -2.77, 15.68], [-3.91, -4.15, 15.68], [-3.91, -0.0, 17.64], [-1.96, -1.38, 17.64], [-1.96, -2.77, 19.59], [-3.91, -4.15, 19.59], [-3.91, -5.53, 21.55], [-1.96, -1.38, 21.55], [-1.96, -2.77, 23.5], [-3.91, -4.15, 23.5], [-3.94, -5.47, 25.49], [-1.95, -1.47, 25.53], [-1.96, -2.86, 27.54], [-3.96, -4.22, 27.58], [-4.01, -5.99, 29.2], [-2.06, -1.11, 29.2], [-1.95, -1.89, 6.65], [-7.81, -5.01, 6.68], [-5.86, -8.31, 7.9], [-3.9, -9.66, 7.88], [-7.81, -11.06, 9.82], [-5.86, -6.91, 9.82], [-5.86, -8.29, 11.77], [-7.82, -9.68, 11.77], [-3.91, 0.0, 13.73], [-5.87, -6.91, 13.73], [-5.87, -8.3, 15.68], [-7.82, -9.68, 15.68], [-7.82, -5.53, 17.64], [-5.87, -6.91, 17.64], [-5.87, -8.3, 19.59], [-7.82, -9.68, 19.59], [-3.91, 0.0, 21.55], [-5.87, -6.91, 21.55], [-5.87, -8.3, 23.5], [-7.82, -9.68, 23.5], [-3.92, -0.08, 25.41], [-5.87, -6.87, 25.44], [-5.85, -8.31, 27.33], [-7.86, -9.59, 27.21], [-4.14, -0.04, 28.93], [-5.82, -7.53, 29.59], [-5.86, -7.42, 6.65], [-3.9, -10.54, 6.68], [-9.77, -8.31, 7.9], [-7.81, -9.66, 7.88], [-11.72, -11.06, 9.82], [-9.77, -6.91, 9.82], [-9.77, -8.29, 11.77], [-3.91, -9.68, 11.77], [0.0, 0.0, 13.73], [-9.78, -6.91, 13.73], [-9.78, -8.3, 15.68], [-3.91, -9.68, 15.68], [-3.91, -5.53, 17.64], [-9.78, -6.91, 17.64], [-9.78, -8.3, 19.59], [-3.91, -9.68, 19.59], [0.0, 0.0, 21.55], [-9.78, -6.91, 21.55], [-9.78, -8.3, 23.5], [-3.91, -9.68, 23.5], [-7.8, -0.07, 25.42], [-9.79, -6.82, 25.41], [-9.76, -8.19, 27.33], [-3.87, -9.6, 27.23], [-7.79, -0.01, 29.01], [-9.75, -7.1, 29.49], [-9.77, -7.42, 6.65], [-7.81, -10.54, 6.68], [-6.19, -1.23, 53.83], [-6.05, -1.23, 52.15], [-8.18, -4.92, 51.92], [-6.32, -3.13, 51.97], [-8.25, -1.22, 51.85], [-2.4, -3.02, 51.97], [-6.08, -4.92, 51.53], [-6.2, -1.23, 49.89], [-6.2, -4.92, 49.8], [-6.01, -1.23, 48.11], [-8.17, -4.92, 47.95], [-6.29, -3.07, 47.92], [-8.17, -1.23, 47.89], [-2.37, -3.07, 47.92], [-6.01, -4.91, 47.72], [-6.19, -1.23, 46.05], [-6.19, -4.92, 45.95], [-6.01, -1.23, 44.28], [-8.17, -4.92, 44.11], [-6.29, -3.07, 44.08], [-8.17, -1.23, 44.05], [-2.37, -3.07, 44.08], [-6.01, -4.91, 43.89], [-6.19, -1.23, 42.22], [-6.19, -4.92, 42.11], [-6.01, -1.23, 40.44], [-8.17, -4.92, 40.28], [-6.29, -3.07, 40.25], [-8.17, -1.23, 40.22], [-2.37, -3.07, 40.25], [-6.01, -4.91, 40.05], [-6.19, -1.23, 38.38], [-6.19, -4.92, 38.28], [-6.01, -1.23, 36.61], [-8.17, -4.92, 36.44], [-6.29, -3.07, 36.41], [-8.17, -1.23, 36.38], [-2.37, -3.07, 36.41], [-6.01, -4.91, 36.29], [-6.17, -1.12, 34.51], [-6.15, -4.93, 34.42], [-5.98, -1.21, 32.76], [-8.3, -4.87, 32.87], [-6.2, -3.02, 32.57], [-8.13, -1.25, 32.59], [-2.47, -3.12, 32.67], [-6.13, -4.91, 32.5], [-6.84, -4.84, 30.78], [-2.28, -4.92, 53.83], [-2.14, -4.92, 52.15], [-4.27, -8.61, 51.92], [-10.23, -6.82, 51.97], [-4.34, -4.91, 51.85], [-6.31, -6.7, 51.97], [-10.0, -8.6, 51.53], [-2.29, -4.91, 49.89], [-10.11, -8.61, 49.8], [-2.1, -4.92, 48.11], [-4.26, -8.61, 47.95], [-10.2, -6.76, 47.92], [-4.26, -4.91, 47.89], [-6.28, -6.76, 47.92], [-9.92, -8.6, 47.72], [-2.28, -4.92, 46.05], [-10.1, -8.6, 45.95], [-2.1, -4.92, 44.28], [-4.26, -8.61, 44.11], [-10.2, -6.76, 44.08], [-4.26, -4.91, 44.05], [-6.28, -6.76, 44.08], [-9.92, -8.6, 43.89], [-2.28, -4.92, 42.22], [-10.1, -8.6, 42.11], [-2.1, -4.92, 40.44], [-4.26, -8.61, 40.28], [-10.2, -6.76, 40.25], [-4.26, -4.91, 40.22], [-6.28, -6.76, 40.25], [-9.92, -8.6, 40.05], [-2.28, -4.92, 38.38], [-10.1, -8.6, 38.28], [-2.1, -4.92, 36.61], [-4.26, -8.61, 36.44], [-10.2, -6.76, 36.41], [-4.26, -4.91, 36.38], [-6.28, -6.76, 36.41], [-9.93, -8.6, 36.28], [-2.56, -5.02, 34.62], [-10.07, -8.6, 34.38], [-2.24, -4.92, 32.93], [-4.21, -8.58, 32.44], [-10.18, -6.69, 32.4], [-4.34, -4.95, 32.28], [-6.29, -6.8, 32.5], [-9.89, -8.61, 32.46], [-9.92, -8.37, 30.53], [-6.19, -8.6, 53.83], [-6.05, -8.6, 52.15], [-4.27, -1.23, 51.92], [-6.32, -10.5, 51.97], [-8.25, -8.6, 51.85], [-10.22, -10.39, 51.97], [-2.17, -1.23, 51.53], [-6.2, -8.6, 49.89], [-2.29, -1.23, 49.8], [-6.01, -8.6, 48.11], [-4.26, -1.23, 47.95], [-6.29, -10.45, 47.92], [-8.17, -8.6, 47.89], [-10.19, -10.45, 47.92], [-2.1, -1.23, 47.72], [-6.19, -8.6, 46.05], [-2.28, -1.23, 45.95], [-6.01, -8.6, 44.28], [-4.26, -1.23, 44.11], [-6.29, -10.45, 44.08], [-8.17, -8.6, 44.05], [-10.19, -10.45, 44.08], [-2.1, -1.23, 43.89], [-6.19, -8.6, 42.22], [-2.28, -1.23, 42.11], [-6.01, -8.6, 40.44], [-4.26, -1.23, 40.28], [-6.29, -10.45, 40.25], [-8.17, -8.6, 40.22], [-10.19, -10.45, 40.25], [-2.1, -1.23, 40.05], [-6.19, -8.6, 38.38], [-2.28, -1.23, 38.28], [-6.01, -8.6, 36.61], [-4.26, -1.23, 36.44], [-6.29, -10.45, 36.41], [-8.17, -8.6, 36.38], [-10.19, -10.45, 36.41], [-2.11, -1.23, 36.32], [-6.11, -8.74, 34.41], [-2.27, -1.14, 34.43], [-5.98, -8.63, 32.67], [-4.22, -1.14, 32.58], [-6.18, -10.45, 32.17], [-8.11, -8.65, 32.49], [-10.18, -10.44, 32.29], [-2.08, -1.24, 32.56], [-2.19, -1.7, 30.71]], "relaxed_positions_A": [[-5.86, -2.78, 7.9], [-3.9, -4.13, 7.88], [-7.81, -5.53, 9.82], [-5.86, -1.38, 9.82], [-5.86, -2.76, 11.77], [-7.82, -4.15, 11.77], [-7.82, -5.53, 13.73], [-5.87, -1.38, 13.73], [-5.87, -2.77, 15.68], [-7.82, -4.15, 15.68], [-7.82, 0.0, 17.64], [-5.87, -1.38, 17.64], [-5.87, -2.77, 19.59], [-7.82, -4.15, 19.59], [-7.82, -5.53, 21.55], [-5.87, -1.38, 21.55], [-5.87, -2.77, 23.5], [-7.82, -4.15, 23.5], [-7.82, -5.46, 25.5], [-5.87, -1.48, 25.54], [-5.86, -2.69, 27.69], [-7.78, -4.21, 27.57], [-7.51, -5.91, 29.33], [-6.17, -1.2, 29.75], [-5.86, -1.89, 6.65], [-3.9, -5.01, 6.68], [-1.95, -2.78, 7.9], [-7.81, -4.13, 7.88], [-3.9, -5.53, 9.82], [-1.95, -1.38, 9.82], [-1.95, -2.76, 11.77], [-3.91, -4.15, 11.77], [-3.91, -5.53, 13.73], [-1.96, -1.38, 13.73], [-1.96, -2.77, 15.68], [-3.91, -4.15, 15.68], [-3.91, 0.0, 17.64], [-1.96, -1.38, 17.64], [-1.96, -2.77, 19.59], [-3.91, -4.15, 19.59], [-3.91, -5.53, 21.55], [-1.96, -1.38, 21.55], [-1.96, -2.77, 23.5], [-3.91, -4.15, 23.5], [-3.96, -5.49, 25.48], [-1.95, -1.46, 25.51], [-1.97, -2.84, 27.52], [-3.96, -4.22, 27.58], [-4.02, -6.09, 29.15], [-2.01, -1.08, 29.19], [-1.95, -1.89, 6.65], [-7.81, -5.01, 6.68], [-5.86, -8.31, 7.9], [-3.9, -9.66, 7.88], [-7.81, -11.06, 9.82], [-5.86, -6.91, 9.82], [-5.86, -8.29, 11.77], [-7.82, -9.68, 11.77], [-3.91, 0.0, 13.73], [-5.87, -6.91, 13.73], [-5.87, -8.3, 15.68], [-7.82, -9.68, 15.68], [-7.82, -5.53, 17.64], [-5.87, -6.91, 17.64], [-5.87, -8.3, 19.59], [-7.82, -9.68, 19.59], [-3.91, 0.0, 21.55], [-5.87, -6.91, 21.55], [-5.87, -8.3, 23.5], [-7.82, -9.68, 23.5], [-3.93, -0.07, 25.41], [-5.9, -6.89, 25.45], [-5.83, -8.38, 27.29], [-7.9, -9.62, 27.27], [-4.19, -0.19, 28.93], [-5.81, -7.64, 29.59], [-5.86, -7.42, 6.65], [-3.9, -10.54, 6.68], [-9.77, -8.31, 7.9], [-7.81, -9.66, 7.88], [-11.72, -11.06, 9.82], [-9.77, -6.91, 9.82], [-9.77, -8.29, 11.77], [-3.91, -9.68, 11.77], [0.0, 0.0, 13.73], [-9.78, -6.91, 13.73], [-9.78, -8.3, 15.68], [-3.91, -9.68, 15.68], [-3.91, -5.53, 17.64], [-9.78, -6.91, 17.64], [-9.78, -8.3, 19.59], [-3.91, -9.68, 19.59], [0.0, 0.0, 21.55], [-9.78, -6.91, 21.55], [-9.78, -8.3, 23.5], [-3.91, -9.68, 23.5], [-7.8, -0.07, 25.41], [-9.79, -6.82, 25.42], [-9.83, -8.23, 27.31], [-3.88, -9.73, 27.3], [-7.95, 0.36, 29.41], [-9.71, -7.12, 29.49], [-9.77, -7.42, 6.65], [-7.81, -10.54, 6.68], [-6.13, -1.29, 53.76], [-5.99, -1.29, 52.07], [-8.11, -4.98, 51.84], [-6.25, -3.19, 51.89], [-8.19, -1.28, 51.77], [-2.33, -3.08, 51.89], [-6.02, -4.98, 51.45], [-6.13, -1.29, 49.81], [-6.14, -4.98, 49.72], [-5.95, -1.29, 48.04], [-8.11, -4.98, 47.87], [-6.22, -3.13, 47.84], [-8.11, -1.29, 47.81], [-2.3, -3.13, 47.84], [-5.95, -4.98, 47.65], [-6.12, -1.29, 45.98], [-6.13, -4.98, 45.87], [-5.95, -1.29, 44.2], [-8.11, -4.98, 44.04], [-6.22, -3.13, 44.01], [-8.11, -1.29, 43.98], [-2.3, -3.13, 44.01], [-5.95, -4.98, 43.81], [-6.12, -1.29, 42.14], [-6.13, -4.98, 42.03], [-5.95, -1.29, 40.36], [-8.11, -4.98, 40.2], [-6.22, -3.13, 40.17], [-8.11, -1.29, 40.14], [-2.3, -3.13, 40.17], [-5.95, -4.98, 39.97], [-6.12, -1.29, 38.31], [-6.13, -4.98, 38.2], [-5.95, -1.29, 36.53], [-8.11, -4.98, 36.37], [-6.22, -3.13, 36.34], [-8.11, -1.29, 36.31], [-2.3, -3.13, 36.34], [-5.94, -4.97, 36.21], [-6.13, -1.21, 34.44], [-6.1, -4.98, 34.33], [-5.9, -1.25, 32.67], [-8.24, -4.79, 32.75], [-6.0, -3.09, 32.47], [-8.07, -1.43, 32.54], [-2.56, -3.17, 32.63], [-6.04, -4.97, 32.42], [-6.73, -4.91, 30.7], [-2.22, -4.98, 53.76], [-2.08, -4.98, 52.07], [-4.2, -8.67, 51.84], [-10.16, -6.88, 51.89], [-4.28, -4.97, 51.77], [-6.24, -6.76, 51.89], [-9.93, -8.67, 51.45], [-2.22, -4.97, 49.81], [-10.05, -8.67, 49.72], [-2.04, -4.98, 48.04], [-4.2, -8.67, 47.87], [-10.13, -6.82, 47.84], [-4.2, -4.97, 47.81], [-6.21, -6.82, 47.84], [-9.86, -8.66, 47.65], [-2.21, -4.98, 45.98], [-10.04, -8.66, 45.87], [-2.04, -4.98, 44.2], [-4.2, -8.67, 44.04], [-10.13, -6.82, 44.01], [-4.2, -4.97, 43.98], [-6.21, -6.82, 44.01], [-9.86, -8.66, 43.81], [-2.21, -4.98, 42.14], [-10.04, -8.66, 42.03], [-2.04, -4.98, 40.36], [-4.2, -8.67, 40.2], [-10.13, -6.82, 40.17], [-4.2, -4.97, 40.14], [-6.21, -6.82, 40.17], [-9.86, -8.66, 39.97], [-2.21, -4.98, 38.31], [-10.04, -8.66, 38.2], [-2.04, -4.98, 36.53], [-4.2, -8.67, 36.37], [-10.13, -6.82, 36.34], [-4.2, -4.97, 36.31], [-6.21, -6.82, 36.34], [-9.86, -8.66, 36.21], [-2.44, -5.08, 34.54], [-10.01, -8.65, 34.31], [-2.17, -4.95, 32.83], [-4.17, -8.52, 32.43], [-10.01, -6.75, 32.37], [-4.26, -5.12, 32.18], [-6.35, -6.85, 32.47], [-9.8, -8.67, 32.42], [-9.85, -8.41, 30.49], [-6.13, -8.66, 53.76], [-5.99, -8.67, 52.07], [-4.2, -1.3, 51.84], [-6.25, -10.57, 51.89], [-8.19, -8.66, 51.77], [-10.16, -10.45, 51.89], [-2.11, -1.29, 51.45], [-6.13, -8.66, 49.81], [-2.23, -1.29, 49.72], [-5.95, -8.66, 48.04], [-4.2, -1.3, 47.87], [-6.22, -10.51, 47.84], [-8.11, -8.66, 47.81], [-10.12, -10.51, 47.84], [-2.04, -1.29, 47.65], [-6.12, -8.66, 45.98], [-2.22, -1.29, 45.87], [-5.95, -8.66, 44.2], [-4.2, -1.3, 44.04], [-6.22, -10.51, 44.01], [-8.11, -8.66, 43.98], [-10.12, -10.51, 44.01], [-2.04, -1.29, 43.81], [-6.12, -8.66, 42.14], [-2.22, -1.29, 42.03], [-5.95, -8.66, 40.36], [-4.2, -1.3, 40.2], [-6.22, -10.51, 40.17], [-8.11, -8.66, 40.14], [-10.12, -10.51, 40.17], [-2.04, -1.29, 39.97], [-6.12, -8.66, 38.31], [-2.22, -1.29, 38.2], [-5.95, -8.66, 36.53], [-4.2, -1.3, 36.37], [-6.22, -10.51, 36.34], [-8.11, -8.66, 36.31], [-10.12, -10.51, 36.34], [-2.04, -1.28, 36.24], [-6.06, -8.75, 34.4], [-2.23, -1.21, 34.36], [-5.91, -8.66, 32.65], [-4.16, -1.09, 32.48], [-6.03, -10.51, 32.2], [-8.04, -8.81, 32.45], [-10.23, -10.48, 32.28], [-2.0, -1.32, 32.49], [-2.17, -1.77, 30.66]], "largest_force_eV_per_A": 0.11}, "notes_on_the_results": {"warnings": ["Alone, the slab of SiGe has states deep in its gap, as a face that isn't fully reconstructed does. Its bare levels, the dipole and the work may therefore be far from a real surface's, and so may the line-up where the crystals hardly bond.", "The slab of WO₃ carries a field, by which its levels are put 0.43 eV lower at the interface than in its middle. The values are less sure for that.", "WO₃'s bare levels, and so the dipole, are those of its partly filled plane, and may be far from a real surface's. So may the line-up, where the crystals hardly bond.", "In r²SCAN's narrower gaps the two crystals' bands overlap, so charge that passes between them may make the offsets too small."]}, "run_times": ["structure search with the learned potential PET-MAD and D3 (248 atoms): 721 s on 16 vCPUs (AMD EPYC).", "r²SCAN+rVV10 potentials and edges of a bulk crystal in our DFT code, 2 runs (2 to 8 atoms): 3 to 8 s each on 16 vCPUs (AMD EPYC, Intel Xeon).", "HSE06 band edges of a bulk crystal in our DFT code, 2 runs (2 to 8 atoms): 4 to 5 s each on 16 vCPUs (AMD EPYC).", "r²SCAN+rVV10 relaxation of a slab in our DFT code, 3 runs (104 to 248 atoms): 109 to 1,581 s each on 16 vCPUs (AMD EPYC).", "r²SCAN+rVV10 single point of a slab in our DFT code (248 atoms): 406 s on 60 vCPUs (AMD EPYC).", "r²SCAN+rVV10 single point of a slab in our DFT code, 2 runs (104 to 144 atoms): 52 to 94 s each on 16 vCPUs (AMD EPYC)."]}